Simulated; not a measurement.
{"series": "Wet etching by HF with H₃O⁺, with 3 further water molecules: Si(OH)₂ in a ring of O and SiH₂", "what_changes": "the ring's size", "about": "These values are gathered from the members' own records, and the series may have further members that aren't given here. A pair of members is compared in the methods that have both. The methods disagree on it if two put it in opposite orders, each by more than any stated margin, and it's otherwise too close to tell if one is within that margin. Signs are counted likewise. A percentage is null where the mean size is within the margin. Agreement between methods doesn't show that they're right.", "quantities": [{"quantity": "the free-energy barrier at 25 °C, in kJ/mol, as the largest rise from the separate reactants, their complex or an intermediate", "methods_and_checks": ["Each cluster is a free molecule, whose name gives the bond that breaks after a dash, or as atoms 1 and 2 of its SMILES, and one step's rate isn't a film's etch rate. The functionals' values are def2-TZVPD single points by PySCF 2.15.1, in SMD water unless another continuum is named, on B3LYP-D4's structures, which a learned potential proposed, and with B3LYP-D4's vibrations. Any CCSD(T) is Psi4 1.11's DLPNO, with MP2's correction to the basis limit and ωB97M-V's solvation. The separate reactants are the cluster alone, and the etchant with its waters, each at 1 mol/L but for water, which is pure. Every method's barrier is along the path whose top is the lowest found by ωB97M-V, though it may start from a minimum beside that path, and every method's highest free energy is on that same path, which needn't be the lowest by the other methods. These calculations missed their check against measurements. ωB97M-V's barriers are 13 kJ/mol (17%) off on average for molecules in water, and order 49 of 53 clearly different pairs rightly, but its differences are about as far off as the measured ones are large. Against films' etch rates it's 27 kJ/mol (30%) off for Si, Ge and their compounds, and 44 (54%) too low for metals' oxides. It orders only 24 of 35 clear pairs of films rightly, and wrongly makes nitride faster than silica in dilute HF, and Ge slower than Si in H₂O₂.", "The etchant's parts start together, and the cost of bringing them together from a dilute bath is left out."], "members": [{"member": "Si(OH)₂–O in the ring Si(OH)₂O(SiH₂O)", "note": "Associative. Its zero leaves out the coming together of HF and H₃O⁺ from a dilute bath, whose free energy is +21 kJ/mol by ωB97M-V at 1 mol/L, from three waters round each.", "ωB97M-V": 35.9, "PBE0-D3(BJ)": 36.1, "r²SCAN-D4": 32.4, "LC-ωPBE-D3(BJ)": 38.6, "CCSD(T)": 42.4}, {"member": "Si(OH)₂–O in the ring Si(OH)₂O(SiH₂O)₂", "note": "Associative. Its zero leaves out the coming together of HF and H₃O⁺ from a dilute bath, whose free energy is +21 kJ/mol by ωB97M-V at 1 mol/L, from three waters round each.", "ωB97M-V": 61.9, "PBE0-D3(BJ)": 65.1, "r²SCAN-D4": 60.9, "LC-ωPBE-D3(BJ)": 65.5, "ωB97M-V in C-PCM": 75.3}, {"member": "Si(OH)₂–O in the ring Si(OH)₂O(SiH₂O)₃", "note": "Associative. Its zero leaves out the coming together of HF and H₃O⁺ from a dilute bath, whose free energy is +21 kJ/mol by ωB97M-V at 1 mol/L, from three waters round each.", "ωB97M-V": 59.2, "PBE0-D3(BJ)": 66.9, "r²SCAN-D4": 56.7, "LC-ωPBE-D3(BJ)": 64.7, "ωB97M-V in C-PCM": 76.8}, {"member": "Si(OH)₂–O in the ring Si(OH)₂O(SiH₂O)₄", "note": "Associative. Its zero leaves out the coming together of HF and H₃O⁺ from a dilute bath, whose free energy is +21 kJ/mol by ωB97M-V at 1 mol/L, from three waters round each.", "ωB97M-V": 61.5, "PBE0-D3(BJ)": 66.2, "r²SCAN-D4": 61.3, "LC-ωPBE-D3(BJ)": 66.0, "ωB97M-V in C-PCM": 76.7}]}, {"quantity": "the path's highest free energy above the separate reactants at 25 °C, in kJ/mol", "methods_and_checks": ["Each cluster is a free molecule, whose name gives the bond that breaks after a dash, or as atoms 1 and 2 of its SMILES, and one step's rate isn't a film's etch rate. The functionals' values are def2-TZVPD single points by PySCF 2.15.1, in SMD water unless another continuum is named, on B3LYP-D4's structures, which a learned potential proposed, and with B3LYP-D4's vibrations. Any CCSD(T) is Psi4 1.11's DLPNO, with MP2's correction to the basis limit and ωB97M-V's solvation. The separate reactants are the cluster alone, and the etchant with its waters, each at 1 mol/L but for water, which is pure. Every method's barrier is along the path whose top is the lowest found by ωB97M-V, though it may start from a minimum beside that path, and every method's highest free energy is on that same path, which needn't be the lowest by the other methods. These calculations missed their check against measurements. ωB97M-V's barriers are 13 kJ/mol (17%) off on average for molecules in water, and order 49 of 53 clearly different pairs rightly, but its differences are about as far off as the measured ones are large. Against films' etch rates it's 27 kJ/mol (30%) off for Si, Ge and their compounds, and 44 (54%) too low for metals' oxides. It orders only 24 of 35 clear pairs of films rightly, and wrongly makes nitride faster than silica in dilute HF, and Ge slower than Si in H₂O₂.", "The etchant's parts start together, and the cost of bringing them together from a dilute bath is left out."], "members": [{"member": "Si(OH)₂–O in the ring Si(OH)₂O(SiH₂O)", "ωB97M-V": 35.9, "PBE0-D3(BJ)": 36.1, "r²SCAN-D4": 32.4, "LC-ωPBE-D3(BJ)": 38.6, "CCSD(T)": 42.4}, {"member": "Si(OH)₂–O in the ring Si(OH)₂O(SiH₂O)₂", "ωB97M-V": 61.9, "PBE0-D3(BJ)": 65.1, "r²SCAN-D4": 60.9, "LC-ωPBE-D3(BJ)": 65.5, "ωB97M-V in C-PCM": 75.3}, {"member": "Si(OH)₂–O in the ring Si(OH)₂O(SiH₂O)₃", "ωB97M-V": 59.2, "PBE0-D3(BJ)": 66.9, "r²SCAN-D4": 56.7, "LC-ωPBE-D3(BJ)": 64.7, "ωB97M-V in C-PCM": 76.8}, {"member": "Si(OH)₂–O in the ring Si(OH)₂O(SiH₂O)₄", "ωB97M-V": 61.5, "PBE0-D3(BJ)": 66.2, "r²SCAN-D4": 61.3, "LC-ωPBE-D3(BJ)": 66.0, "ωB97M-V in C-PCM": 76.7}]}]}